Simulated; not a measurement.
{"material": "amorphous Si₇₁Sc₂₀La₉ oxide", "family": "silicate, aluminate and oxynitride glasses", "design": {"Al": 0, "Mg": 0, "Sr": 0, "La": 9, "Y": 0, "Sc": 20, "Ta": 0, "Ti": 0, "nitrogen": 0}, "nominal_atomic_percent": {"Si": 24.87, "Sc": 7.0, "La": 3.15, "O": 64.97}, "method": "One small cell of this glass, which a learned potential quenched from the melt. r²SCAN in the DFT code relaxed the atoms without spin, in a cell whose volume the potential had set, and HSE06 was run on the result. A gap lies between a cell's highest filled and lowest empty levels at Γ, so tail and defect states count. The formation energy is from the elements' crystals and O₂ and N₂ molecules, with no correction. The quench is many orders of magnitude faster than any real melt's, and the glass has no hydrogen or pores, so a deposited film may be denser or lighter. This composition may crystallise or unmix when it is really melted.", "check_against_measurements": "None of these values has been checked against measurements.", "atoms_in_the_cell": {"La": 2, "O": 52, "Sc": 6, "Si": 20}, "shows_crystalline_order": false, "formation_energy_ev_per_atom": -3.122, "r2scan_gap_ev": 3.836, "hse06_gap_ev": 5.086, "relaxation": {"converged": true, "steps": 7, "energy_change_ev": -0.169, "largest_force_left_ev_per_angstrom": 0.049}, "structure_from_the_learned_potential": {"cubic_cell_side_angstrom": 10.48, "positions_angstrom": {"La": [[0.232, 1.699, 3.81], [9.156, 9.959, 10.114]], "O": [[8.931, 6.098, 2.269], [7.042, 1.625, 6.711], [8.965, 4.949, 10.02], [7.41, 9.764, 1.399], [4.481, 5.55, 3.034], [1.834, 2.388, 7.006], [9.573, 8.253, 1.019], [1.381, 6.454, 9.758], [8.17, 1.486, 4.433], [6.188, 7.677, 3.217], [4.379, 1.706, 6.394], [2.402, 4.971, 1.08], [2.314, 0.582, 5.32], [0.503, 9.665, 4.341], [6.117, 4.093, 0.025], [0.971, 9.366, 9.149], [4.957, 0.003, 2.084], [4.857, 6.824, 5.606], [3.905, 7.987, 1.915], [1.981, 2.388, 2.058], [5.977, 1.246, 0.072], [7.202, 1.736, 2.127], [10.172, 5.561, 4.538], [5.679, 4.003, 6.425], [1.501, 3.747, 4.268], [0.921, 4.823, 6.754], [8.726, 3.642, 3.365], [8.682, 8.407, 4.278], [10.233, 3.179, 8.383], [9.373, 7.304, 8.934], [0.043, 8.062, 6.335], [3.022, 8.539, 4.949], [2.936, 0.215, 8.036], [6.056, 3.264, 3.852], [7.64, 7.407, 6.875], [7.516, 5.741, 4.505], [5.937, 6.511, 1.011], [9.094, 10.337, 6.061], [10.434, 3.111, 0.478], [6.547, 9.893, 5.323], [2.372, 6.046, 4.924], [1.571, 1.292, 10.023], [2.534, 10.021, 2.834], [4.153, 5.744, 9.72], [2.227, 4.114, 8.983], [7.464, 8.975, 9.057], [3.167, 9.821, 0.184], [8.092, 2.442, 9.703], [5.56, 2.587, 8.547], [6.73, 6.353, 9.066], [10.433, 0.844, 1.672], [2.674, 7.273, 7.262]], "Sc": [[0.875, 7.623, 8.062], [6.724, 7.906, 5.256], [5.676, 5.002, 4.783], [8.099, 8.052, 2.366], [9.966, 6.44, 0.289], [2.863, 4.133, 2.71]], "Si": [[2.157, 9.725, 4.372], [7.62, 0.525, 5.681], [2.583, 5.357, 10.001], [5.679, 2.51, 6.959], [6.453, 2.634, 9.863], [9.393, 3.457, 9.756], [2.206, 10.37, 9.468], [5.061, 6.915, 2.323], [9.776, 9.011, 5.316], [1.096, 5.068, 5.151], [6.369, 0.506, 1.457], [0.942, 1.897, 0.912], [2.906, 1.201, 6.742], [5.741, 5.651, 10.12], [3.265, 7.157, 5.79], [8.822, 5.291, 3.665], [1.211, 3.627, 7.835], [7.773, 7.501, 8.462], [7.424, 2.595, 3.449], [3.654, 9.581, 1.721]]}}, "structure_relaxed_by_dft": {"cubic_cell_side_angstrom": 10.48, "positions_angstrom": {"La": [[0.227, 1.736, 3.838], [9.109, 9.928, 10.04]], "O": [[8.945, 6.141, 2.274], [7.04, 1.664, 6.644], [8.949, 4.951, 10.046], [7.441, 9.814, 1.405], [4.497, 5.524, 3.021], [1.832, 2.347, 7.052], [9.558, 8.276, 0.999], [1.357, 6.433, 9.765], [8.194, 1.497, 4.385], [6.222, 7.642, 3.192], [4.376, 1.674, 6.402], [2.419, 4.978, 1.069], [2.311, 0.543, 5.383], [0.504, 9.675, 4.329], [6.092, 4.086, 0.012], [0.995, 9.326, 9.142], [4.978, 10.474, 2.085], [4.86, 6.832, 5.606], [3.915, 7.977, 1.954], [2.007, 2.408, 2.034], [5.966, 1.243, 0.058], [7.16, 1.791, 2.104], [10.212, 5.52, 4.505], [5.596, 4.011, 6.426], [1.575, 3.735, 4.252], [0.935, 4.762, 6.721], [8.737, 3.661, 3.315], [8.686, 8.423, 4.295], [10.207, 3.186, 8.382], [9.347, 7.326, 8.924], [0.061, 8.113, 6.347], [2.997, 8.519, 4.993], [2.966, 0.207, 8.096], [6.083, 3.281, 3.891], [7.615, 7.491, 6.863], [7.553, 5.719, 4.536], [5.901, 6.505, 0.972], [9.091, 10.365, 6.053], [10.438, 3.1, 0.47], [6.553, 9.927, 5.264], [2.393, 6.028, 4.928], [1.503, 1.225, 10.054], [2.573, 10.035, 2.887], [4.13, 5.728, 9.681], [2.2, 4.101, 8.991], [7.4, 8.951, 9.08], [3.152, 9.815, 0.237], [8.09, 2.449, 9.707], [5.575, 2.576, 8.526], [6.714, 6.32, 9.021], [10.433, 0.896, 1.768], [2.676, 7.222, 7.283]], "Sc": [[0.876, 7.599, 8.06], [6.695, 7.948, 5.247], [5.711, 5.023, 4.809], [8.127, 8.108, 2.372], [9.955, 6.464, 0.277], [2.91, 4.141, 2.67]], "Si": [[2.152, 9.707, 4.413], [7.627, 0.547, 5.635], [2.572, 5.356, 9.979], [5.669, 2.513, 6.935], [6.45, 2.631, 9.851], [9.382, 3.47, 9.767], [2.201, 10.335, 9.5], [5.083, 6.893, 2.318], [9.781, 9.033, 5.324], [1.133, 5.039, 5.134], [6.373, 0.528, 1.451], [0.931, 1.893, 0.934], [2.915, 1.171, 6.79], [5.718, 5.643, 10.088], [3.275, 7.13, 5.813], [8.836, 5.308, 3.652], [1.193, 3.602, 7.839], [7.733, 7.5, 8.453], [7.435, 2.628, 3.433], [3.672, 9.57, 1.76]]}}, "run_times": ["a learned potential's quench at 7 K/ps in LAMMPS, 4 melts to a run, 4 runs (400 to 402 atoms): 5,274 to 5,338 s each on 4 vCPUs (AMD EPYC).", "a learned potential's quench of 6 small cells in LAMMPS (80 atoms): 245 s on 4 vCPUs (AMD EPYC).", "r²SCAN relaxation, 6 runs (80 atoms): 33 to 63 s each on 16 vCPUs (AMD EPYC, Intel Xeon).", "r²SCAN single point, 6 runs (80 atoms): 6 to 15 s each on 16 vCPUs (AMD EPYC, Intel Xeon).", "HSE06 single point, 6 runs (80 atoms): 12 to 16 s each on 16 vCPUs (AMD EPYC)."]}